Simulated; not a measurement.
{"reaction": "InF3 + SiH(CH3)3 → InHF2 + SiF(CH3)3", "what": "Exchange of ligands in the gas: F on In changes places with H on the Si of SiH(CH3)3.", "about": "One reaction of two uncharged molecules in the gas. The first is a precursor for atomic layer or chemical vapour deposition, a fragment of one or the product of its earlier exchanges, and the other a co-reactant, etchant, by-product or radical that it may meet. Such reactions run where doses overlap, and are only analogues of those on a surface. The reaction was listed by rule, so the same pair may react faster in another way, and its molecules may never have been made. Each is taken as a monomer, though some, such as BH3 and many of Al's, dimerise. Formulas show which atoms are joined, and no multiple bonds.", "method": {"program": "PySCF 2.15.1, in Gaussian basis sets with density fitting. Elements beyond Kr have scalar-relativistic core potentials, and lighter ones no relativity.", "search": "The learned potential OrbMol-v2 searched each molecule's shapes, conformers and spins. It sought the path from random guesses with the bonds half made, and by drawing the free molecules together, and followed each saddle down on both sides. Isomers of one complex are taken to interconvert freely.", "structures": "The lowest few forms of each molecule and the lowest path's saddles were relaxed in ωB97X-D3(BJ), in def2-TZVP with def2-SVP on C and H. So were that path's intermediates, and the reactants' complex and the deepest one where the potential binds them by over 34 kJ/mol, in one whole spin. That functional also gave the harmonic vibrations (by finite differences), the dipoles, the Mayer bond orders and the Hirshfeld charges, whose free atoms are spherical, spin-restricted Hartree–Fock ones.", "energies": "Single points on those structures in def2-TZVPD, with no counterpoise correction. ωB97M-V is the main method, and each molecule has the spin that is lowest in it. Open shells are unrestricted, and so is a singlet saddle, pair's complex or molecule with a partly filled d shell, where ωB97X-D3(BJ) finds that lower. Those states were tested for stability only in that functional, from which the others start. The d⁰ molecules of Cr, Ru and Os were tested too, unless a doubt says otherwise, but are taken as open shells only where all four functionals prefer that by 8 kJ/mol or more, since exact exchange favours it. Other singlet molecules are restricted and untested. r²SCAN has no exact exchange, and usually puts barriers too low. Spin–orbit coupling is left out, but for the levels of free O, OH and halogen atoms, which are from separate first-order PBE0 runs in our DFT code.", "CCSD(T)": "On restricted Hartree–Fock orbitals with a frozen core, in def2-TZVPP, plus MP2's change on going to def2-QZVPP. It isn't extrapolated to a complete basis. Transition metals' outer s and p shells, and the d shells of Ga to Br and In to I, are correlated in these valence bases with no counterpoise correction, which overbinds their saddles and complexes (by up to 26 kJ/mol, or 39%, in a few tests in MP2).", "thermal_terms": "Ideal gases at 1 bar, of rigid rotors with unscaled harmonic vibrations, each in one conformer. The entropy of modes under about 100 cm⁻¹ is damped by Grimme's formula. All the methods share these terms.", "rates": "Transition-state theory from the free reactants over each saddle, with Eckart's tunnelling. That is in series with their meeting, as hard spheres 5 Å across, and with the products' parting, by detailed balance with such a meeting (or for a single product, with its falling apart at kT/h). They're forward rates, in the limit of high pressure, with any complex in a steady state. An error of 10 kJ/mol changes one eightfold at 300 °C. The shared entropies' error can be tenfold too, and isn't in the spread."}, "known_errors": ["Against measurements on small molecules, ωB97M-V missed three of our five marks. Its reaction enthalpies are off by 7 kJ/mol on average (8%) in 27 cases with no transition metal, which passed, and by 20 (24%) in 14 with one, which missed. Its 16 rates of abstraction are off threefold on average, which passed. Its 12 other rates are off twentyfold, and their changes between like cases by 106%, which missed. The worst are its only two of transition metals: Ti(NMe2)4 with NH3 is ten million times too slow, for no known reason, and Fe(CO)4 with H2, which changes spin, 20,000 times too fast. Its 20 activation energies are off by 7 kJ/mol (42%), which missed. In that order CCSD(T), which lacks that Ti case, is off by 6%, 16%, elevenfold, eightfold and 21%. Four more cases have no calculated rate. Nearly all the rates are of silanes and germanes, and none is of Mo, W, Ru, Rh or Ir, nor of an exchange between centres, a silylation, an addition to an oxo or a transfer of O.", "In 47 random cases with a rate, most of them small, a separate search from other random starts gave one over ten times higher in 1 (2%), by 300,000 times, and over ten times lower in 2.", "DFT refines only the potential's lowest saddle for a stage, unless that fails. "], "molecules": {"InF3": {"spin": "singlet", "reacting_bonds": ["In–F 1.92 Å, order 0.91"], "charges_e": ["In +0.99"], "dipole_D": 0.01, "symmetry_number": 6}, "SiH(CH3)3": {"spin": "singlet", "reacting_bonds": ["Si–H 1.49 Å, order 0.94"], "charges_e": ["Si +0.36"], "dipole_D": 0.64, "symmetry_number": 3}, "InHF2": {"spin": "singlet", "reacting_bonds": ["In–H 1.68 Å, order 0.96"], "charges_e": ["In +0.80"], "dipole_D": 3.53, "symmetry_number": 2}, "SiF(CH3)3": {"spin": "singlet", "reacting_bonds": ["Si–F 1.62 Å, order 1.07"], "charges_e": ["Si +0.45"], "dipole_D": 1.9, "symmetry_number": 3}}, "reaction_enthalpy_at_298_K_kJ_mol": {"ωB97M-V": -142.2, "PW6B95-D3(BJ)": -139.4, "PBE0-D3(BJ)": -137.2, "r²SCAN-D4": -139.6, "CCSD(T)": -136.2, "range": "6.0 kJ/mol, 4% of their mean size", "signs": "agree"}, "of_which_zero_point_kJ_mol": -3.2, "reaction_entropy_at_298_K_J_mol_K": 3.9, "ωB97M-V_reaction_free_energy_at_1_bar_kJ_mol": {"100 °C": -143.8, "200 °C": -144.6, "300 °C": -145.4, "400 °C": -146.2}, "paths": [{"whole_spin": "singlet", "tries": 176, "path": "The lowest found. A lower one may exist.", "stages": [{"saddle_between": "the reactants' complex and the products' complex, by descents on the potential, whose saddle is like this one", "imaginary_mode_cm-1": "179i", "enthalpy_over_the_free_reactants_at_298_K_kJ_mol": {"ωB97M-V": -31.2, "PW6B95-D3(BJ)": -31.8, "PBE0-D3(BJ)": -31.0, "r²SCAN-D4": -35.7, "CCSD(T)": -28.4, "range": "7.3 kJ/mol, 23% of their mean size", "signs": "agree"}, "of_which_zero_point_kJ_mol": 2.0, "entropy_at_298_K_J_mol_K": -162.6, "parting": ["In–F 2.07 Å, order 0.43", "Si–H 1.77 Å, order 0.45"], "forming": ["In–H 1.80 Å, order 0.50", "Si–F 2.03 Å, order 0.42"], "other_bonds_between_the_two": ["In–Si 3.01 Å, order 0.16"], "charge_on_the_first_reactants_atoms_e": -0.16, "structure_Å": "In 0.00 0.00 0.00; F 0.85 1.28 -1.18; F -1.91 0.14 0.27; F 1.01 -0.21 1.79; C 3.27 -1.61 1.68; H 3.92 -2.48 1.82; H 3.39 -0.91 2.52; H 3.61 -1.09 0.77; Si 1.51 -2.16 1.47; H 0.67 -1.68 -0.01; C 1.62 -3.76 0.48; H 2.18 -3.63 -0.46; H 2.14 -4.51 1.09; H 0.62 -4.16 0.23; C 0.41 -2.56 2.91; H 0.60 -3.59 3.26; H -0.65 -2.50 2.61; H 0.55 -1.85 3.75"}], "lowest_complexes_found": [{"what": "the products' complex", "enthalpy_over_the_free_reactants_at_298_K_kJ_mol": {"ωB97M-V": -211.6, "PW6B95-D3(BJ)": -205.6, "PBE0-D3(BJ)": -200.8, "r²SCAN-D4": -209.2, "range": "10.8 kJ/mol, 5% of their mean size", "signs": "agree"}, "entropy_at_298_K_J_mol_K": -144.2, "parting": ["In–F 2.27 Å, order 0.20", "Si–H 4.75 Å, order 0.00"], "forming": ["In–H 1.68 Å, order 0.97", "Si–F 1.68 Å, order 0.79"], "charge_on_the_first_reactants_atoms_e": -0.22}, {"what": "the reactants' complex", "enthalpy_over_the_free_reactants_at_298_K_kJ_mol": {"ωB97M-V": -67.3, "PW6B95-D3(BJ)": -68.8, "PBE0-D3(BJ)": -69.6, "r²SCAN-D4": -72.9, "range": "5.6 kJ/mol, 8% of their mean size", "signs": "agree"}, "entropy_at_298_K_J_mol_K": -136.7, "parting": ["In–F 1.95 Å, order 0.78", "Si–H 1.56 Å, order 0.66"], "forming": ["In–H 1.96 Å, order 0.26", "Si–F 3.36 Å, order 0.02"], "other_bonds_between_the_two": ["In–Si 3.12 Å, order 0.14"], "charge_on_the_first_reactants_atoms_e": -0.26}]}], "rates": {"°C": [100, 200, 300, 400], "log10_rate_constant_cm3_per_molecule_and_s": {"ωB97M-V": [-10.7, -11.5, -12.0, -12.3], "PW6B95-D3(BJ)": [-10.6, -11.4, -11.9, -12.2], "PBE0-D3(BJ)": [-10.7, -11.5, -12.0, -12.3], "r²SCAN-D4": [-10.1, -11.0, -11.5, -11.9], "CCSD(T)": [-11.0, -11.8, -12.2, -12.5], "range": [0.9, 0.8, 0.7, 0.6]}, "ωB97M-V_log10_chance_per_collision": [-1.2, -2.0, -2.5, -2.9], "ωB97M-V_limited_at_300_°C_by": "a saddle", "ωB97M-V_tunnelling_factor_at_the_highest_saddle": [1.0, 1.0, 1.0, 1.0]}, "doubts": ["Some of these results are doubtful; see the notes after them."], "notes_on_the_results": {"doubts": ["Its highest saddle lies below the free reactants in electronic energy, where transition-state theory overstates the rate. No barrier was sought on the way into the complex before it."]}, "run_times": ["search over shapes, conformers and spins, with the learned potential OrbMol-v2, 4 runs (4 to 14 atoms): 15 to 21 s each on 4 vCPUs (AMD EPYC, Intel Xeon).", "ωB97X-D3(BJ) relaxations and vibrations, and single points in four functionals, in PySCF, 3 runs (4 to 14 atoms): 51 to 213 s each on 4 vCPUs (AMD EPYC).", "ωB97X-D3(BJ) relaxations and vibrations, and single points in four functionals, in PySCF (14 atoms): 220 s on 8 vCPUs (Intel Xeon).", "search for a reaction's path, with the learned potential OrbMol-v2, 2 runs (18 atoms): 611 to 680 s each on 16 vCPUs (AMD EPYC).", "ωB97X-D3(BJ) saddle search and vibrations, and single points in four functionals, in PySCF (18 atoms): 1,229 s on 8 vCPUs (AMD EPYC).", "ωB97X-D3(BJ) relaxation of a complex, its vibrations, and single points in four functionals, in PySCF, 2 runs (18 atoms): 1,045 to 1,751 s each on 8 vCPUs (AMD EPYC, Intel Xeon).", "CCSD(T) in a triple-zeta basis, and MP2 in that and a quadruple-zeta one, in PySCF (18 atoms): 4,637 s on 32 vCPUs (AMD EPYC).", "CCSD(T) in a triple-zeta basis, and MP2 in that and a quadruple-zeta one, in PySCF, 2 runs (4 atoms): 53 to 72 s each on 4 vCPUs (AMD EPYC).", "CCSD(T) in a triple-zeta basis, and MP2 in that and a quadruple-zeta one, in PySCF, 2 runs (14 atoms): 525 to 721 s each on 8 vCPUs (AMD EPYC, Intel Xeon)."]}